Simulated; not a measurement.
{"series": "Selective deposition: HfCp₂Cl₂ [dichlorobis(cyclopentadienyl)hafnium] on a layer of each inhibitor on amorphous Si₃N₄ with 4.3 NH₂ and 4.3 NH per nm²", "what_changes": "the inhibitor", "about": "These values are gathered from the members' own records, and the series may have further members that aren't given here. A pair of members is compared in the methods that have both. The methods disagree on it if two put it in opposite orders, each by more than any stated margin, and it's otherwise too close to tell if one is within that margin. Signs are counted likewise. A percentage is null where the mean size is within the margin. Agreement between methods doesn't show that they're right.", "quantities": [{"quantity": "the whole precursor's adsorption energy on the full layer, in eV", "methods_and_checks": ["Plane-wave PAW DFT on slabs in the DFT code. Learned potentials proposed the structures, r²SCAN+rVV10 converged them, and any other method is a single point on those. Energies have no zero-point terms. Each member has the fastest of its searched reactions, by transition-state theory at 250 °C and 10 Pa, so the sort can change along the series. A product can fall back until its by-product leaves, or until a further step uses it up, which is assumed to take a second. An H atom that splits off an arriving molecule on a metal is assumed not to return. The layer is one packing in a small periodic cell, on an ideal slab, and a missing molecule repeats in every cell. A real layer has a range of gaps, and boundaries and dirt, and can spread aside to make room. A co-reactant can also change it, as by hydrolysing a silane's remaining ligands. So these numbers don't say whether a real film grows. No barrier in a layer has been checked against a measurement. Forty cases on layers were searched again, from another seed and with twice the effort. In r²SCAN+rVV10, 76 bound states moved by 0.06 eV on average (5% of the binding), and three were lower by 0.2 to 0.9 eV. 126 reactions' tops moved by 0.15 eV (13% of their mean distance from the gas's level): 12 were lower by 0.2 to 1.3 eV, and 14 higher by 0.2 to 1.0. So the fastest rate at 250 °C moved over a hundredfold on 17 of 75 faces. Both searches share their potentials and their rules for sites, and can miss the same path. These are calculated steps on ideal slabs, and no forecast of whether or where a film grows, even where the methods agree. A rule that we built on such steps called 22 of 50 published cases of selective deposition rightly (44%), where always saying “no selectivity” gets 25."], "members": [{"member": "AcOH [acetic acid]", "r²SCAN+rVV10": -0.92, "rev-vdW-DF2": -0.78, "optB88-vdW": -1.12, "HSE06-D3(BJ)": -0.96, "ωB97M-V": -1.08}, {"member": "Hacac [acetylacetone (enol)]", "r²SCAN+rVV10": -0.73, "rev-vdW-DF2": -0.7, "optB88-vdW": -0.95, "HSE06-D3(BJ)": -0.81}], "agreement": {"margin": 0.1, "all methods": {"on_each_member's_sign": {"agree": 2, "disagree": 0}, "on_each_pair's_order": {"agree": 0, "disagree": 0, "too_close_to_tell": 1}}, "rev-vdW-DF2 against r²SCAN+rVV10": {"on_each_member's_sign": {"agree": 2, "disagree": 0}, "on_each_pair's_order": {"agree": 0, "disagree": 0, "too_close_to_tell": 1}, "mean_difference": 0.085, "mean_absolute_difference_as_percent_of_the_mean_size": 10.3, "mean_absolute_difference_in_changes_between_members_as_percent_of_their_mean_size": 57.9}, "optB88-vdW against r²SCAN+rVV10": {"on_each_member's_sign": {"agree": 2, "disagree": 0}, "on_each_pair's_order": {"agree": 1, "disagree": 0}, "mean_difference": -0.21, "mean_absolute_difference_as_percent_of_the_mean_size": 25.5, "mean_absolute_difference_in_changes_between_members_as_percent_of_their_mean_size": 10.5}, "HSE06-D3(BJ) against r²SCAN+rVV10": {"on_each_member's_sign": {"agree": 2, "disagree": 0}, "on_each_pair's_order": {"agree": 1, "disagree": 0}, "mean_difference": -0.06, "mean_absolute_difference_as_percent_of_the_mean_size": 7.3, "mean_absolute_difference_in_changes_between_members_as_percent_of_their_mean_size": 21.1}}}, {"quantity": "the energy of the fastest reaction's top on the full layer, from the reactants, in eV", "methods_and_checks": ["Plane-wave PAW DFT on slabs in the DFT code. Learned potentials proposed the structures, r²SCAN+rVV10 converged them, and any other method is a single point on those. Energies have no zero-point terms. Each member has the fastest of its searched reactions, by transition-state theory at 250 °C and 10 Pa, so the sort can change along the series. A product can fall back until its by-product leaves, or until a further step uses it up, which is assumed to take a second. An H atom that splits off an arriving molecule on a metal is assumed not to return. The layer is one packing in a small periodic cell, on an ideal slab, and a missing molecule repeats in every cell. A real layer has a range of gaps, and boundaries and dirt, and can spread aside to make room. A co-reactant can also change it, as by hydrolysing a silane's remaining ligands. So these numbers don't say whether a real film grows. No barrier in a layer has been checked against a measurement. Forty cases on layers were searched again, from another seed and with twice the effort. In r²SCAN+rVV10, 76 bound states moved by 0.06 eV on average (5% of the binding), and three were lower by 0.2 to 0.9 eV. 126 reactions' tops moved by 0.15 eV (13% of their mean distance from the gas's level): 12 were lower by 0.2 to 1.3 eV, and 14 higher by 0.2 to 1.0. So the fastest rate at 250 °C moved over a hundredfold on 17 of 75 faces. Both searches share their potentials and their rules for sites, and can miss the same path. These are calculated steps on ideal slabs, and no forecast of whether or where a film grows, even where the methods agree. A rule that we built on such steps called 22 of 50 published cases of selective deposition rightly (44%), where always saying “no selectivity” gets 25."], "members": [{"member": "AcOH [acetic acid]", "note": "[C₂H₃O₂]* + HfCp₂Cl₂ → Cl* + [C₂H₃O₂]Hf(C₅H₅)₂Cl, where the inhibitor's group is in square brackets. Its top is a constrained structure, and no saddle. Somewhere on its path other bonds changed too, or an inhibitor was pushed up.", "r²SCAN+rVV10": 1.61, "rev-vdW-DF2": 1.65, "optB88-vdW": 1.35, "HSE06-D3(BJ)": 1.76, "ωB97M-V": 1.37}, {"member": "Hacac [acetylacetone (enol)]", "note": "[C₅H₇O₂]* + HfCp₂Cl₂ → Cl* + [C₅H₇O₂]Hf(C₅H₅)₂Cl, where the inhibitor's group is in square brackets. Its top is a constrained structure, and no saddle.", "r²SCAN+rVV10": 5.01, "rev-vdW-DF2": 4.99, "optB88-vdW": 4.73, "HSE06-D3(BJ)": 5.07}], "agreement": {"margin": 0.1, "all methods": {"on_each_member's_sign": {"agree": 2, "disagree": 0}, "on_each_pair's_order": {"agree": 1, "disagree": 0}}, "rev-vdW-DF2 against r²SCAN+rVV10": {"on_each_member's_sign": {"agree": 2, "disagree": 0}, "on_each_pair's_order": {"agree": 1, "disagree": 0}, "mean_difference": 0.01, "mean_absolute_difference_as_percent_of_the_mean_size": 0.9, "mean_absolute_difference_in_changes_between_members_as_percent_of_their_mean_size": 1.8}, "optB88-vdW against r²SCAN+rVV10": {"on_each_member's_sign": {"agree": 2, "disagree": 0}, "on_each_pair's_order": {"agree": 1, "disagree": 0}, "mean_difference": -0.27, "mean_absolute_difference_as_percent_of_the_mean_size": 8.2, "mean_absolute_difference_in_changes_between_members_as_percent_of_their_mean_size": 0.6}, "HSE06-D3(BJ) against r²SCAN+rVV10": {"on_each_member's_sign": {"agree": 2, "disagree": 0}, "on_each_pair's_order": {"agree": 1, "disagree": 0}, "mean_difference": 0.105, "mean_absolute_difference_as_percent_of_the_mean_size": 3.2, "mean_absolute_difference_in_changes_between_members_as_percent_of_their_mean_size": 2.6}}}, {"quantity": "the whole precursor's adsorption energy on the layer with one molecule missing, in eV", "methods_and_checks": ["Plane-wave PAW DFT on slabs in the DFT code. Learned potentials proposed the structures, r²SCAN+rVV10 converged them, and any other method is a single point on those. Energies have no zero-point terms. Each member has the fastest of its searched reactions, by transition-state theory at 250 °C and 10 Pa, so the sort can change along the series. A product can fall back until its by-product leaves, or until a further step uses it up, which is assumed to take a second. An H atom that splits off an arriving molecule on a metal is assumed not to return. The layer is one packing in a small periodic cell, on an ideal slab, and a missing molecule repeats in every cell. A real layer has a range of gaps, and boundaries and dirt, and can spread aside to make room. A co-reactant can also change it, as by hydrolysing a silane's remaining ligands. So these numbers don't say whether a real film grows. No barrier in a layer has been checked against a measurement. Forty cases on layers were searched again, from another seed and with twice the effort. In r²SCAN+rVV10, 76 bound states moved by 0.06 eV on average (5% of the binding), and three were lower by 0.2 to 0.9 eV. 126 reactions' tops moved by 0.15 eV (13% of their mean distance from the gas's level): 12 were lower by 0.2 to 1.3 eV, and 14 higher by 0.2 to 1.0. So the fastest rate at 250 °C moved over a hundredfold on 17 of 75 faces. Both searches share their potentials and their rules for sites, and can miss the same path. These are calculated steps on ideal slabs, and no forecast of whether or where a film grows, even where the methods agree. A rule that we built on such steps called 22 of 50 published cases of selective deposition rightly (44%), where always saying “no selectivity” gets 25."], "members": [{"member": "AcOH [acetic acid]", "r²SCAN+rVV10": -1.05, "rev-vdW-DF2": -0.93, "optB88-vdW": -1.25, "HSE06-D3(BJ)": -1.11, "ωB97M-V": -1.2}, {"member": "Hacac [acetylacetone (enol)]", "r²SCAN+rVV10": -0.96, "rev-vdW-DF2": -0.91, "optB88-vdW": -1.27, "HSE06-D3(BJ)": -1.0, "ωB97M-V": -1.11}], "agreement": {"margin": 0.1, "all methods": {"on_each_member's_sign": {"agree": 2, "disagree": 0}, "on_each_pair's_order": {"agree": 0, "disagree": 0, "too_close_to_tell": 1}}, "rev-vdW-DF2 against r²SCAN+rVV10": {"on_each_member's_sign": {"agree": 2, "disagree": 0}, "on_each_pair's_order": {"agree": 0, "disagree": 0, "too_close_to_tell": 1}, "mean_difference": 0.085, "mean_absolute_difference_as_percent_of_the_mean_size": 8.5, "mean_absolute_difference_in_changes_between_members_as_percent_of_their_mean_size": null}, "optB88-vdW against r²SCAN+rVV10": {"on_each_member's_sign": {"agree": 2, "disagree": 0}, "on_each_pair's_order": {"agree": 0, "disagree": 0, "too_close_to_tell": 1}, "mean_difference": -0.255, "mean_absolute_difference_as_percent_of_the_mean_size": 25.4, "mean_absolute_difference_in_changes_between_members_as_percent_of_their_mean_size": null}, "HSE06-D3(BJ) against r²SCAN+rVV10": {"on_each_member's_sign": {"agree": 2, "disagree": 0}, "on_each_pair's_order": {"agree": 0, "disagree": 0, "too_close_to_tell": 1}, "mean_difference": -0.05, "mean_absolute_difference_as_percent_of_the_mean_size": 5.0, "mean_absolute_difference_in_changes_between_members_as_percent_of_their_mean_size": null}, "ωB97M-V against r²SCAN+rVV10": {"on_each_member's_sign": {"agree": 2, "disagree": 0}, "on_each_pair's_order": {"agree": 0, "disagree": 0, "too_close_to_tell": 1}, "mean_difference": -0.15, "mean_absolute_difference_as_percent_of_the_mean_size": 14.9, "mean_absolute_difference_in_changes_between_members_as_percent_of_their_mean_size": null}}}, {"quantity": "the energy of the fastest reaction's top on the layer with one molecule missing, from the reactants, in eV", "methods_and_checks": ["Plane-wave PAW DFT on slabs in the DFT code. Learned potentials proposed the structures, r²SCAN+rVV10 converged them, and any other method is a single point on those. Energies have no zero-point terms. Each member has the fastest of its searched reactions, by transition-state theory at 250 °C and 10 Pa, so the sort can change along the series. A product can fall back until its by-product leaves, or until a further step uses it up, which is assumed to take a second. An H atom that splits off an arriving molecule on a metal is assumed not to return. The layer is one packing in a small periodic cell, on an ideal slab, and a missing molecule repeats in every cell. A real layer has a range of gaps, and boundaries and dirt, and can spread aside to make room. A co-reactant can also change it, as by hydrolysing a silane's remaining ligands. So these numbers don't say whether a real film grows. No barrier in a layer has been checked against a measurement. Forty cases on layers were searched again, from another seed and with twice the effort. In r²SCAN+rVV10, 76 bound states moved by 0.06 eV on average (5% of the binding), and three were lower by 0.2 to 0.9 eV. 126 reactions' tops moved by 0.15 eV (13% of their mean distance from the gas's level): 12 were lower by 0.2 to 1.3 eV, and 14 higher by 0.2 to 1.0. So the fastest rate at 250 °C moved over a hundredfold on 17 of 75 faces. Both searches share their potentials and their rules for sites, and can miss the same path. These are calculated steps on ideal slabs, and no forecast of whether or where a film grows, even where the methods agree. A rule that we built on such steps called 22 of 50 published cases of selective deposition rightly (44%), where always saying “no selectivity” gets 25."], "members": [{"member": "AcOH [acetic acid]", "note": "[C₂H₃O₂]* + HfCp₂Cl₂ → Cl* + [C₂H₃O₂]Hf(C₅H₅)₂Cl, where the inhibitor's group is in square brackets.", "r²SCAN+rVV10": 1.58, "rev-vdW-DF2": 1.56, "optB88-vdW": 1.26, "HSE06-D3(BJ)": 1.51, "ωB97M-V": 1.43}, {"member": "Hacac [acetylacetone (enol)]", "note": "N–H* + HfCp₂Cl₂ → N–Hf(C₅H₅)₂Cl* + HCl. Its top is a constrained structure, and no saddle. Its products apart lie higher still.", "r²SCAN+rVV10": 1.77, "rev-vdW-DF2": 1.91, "optB88-vdW": 1.54, "HSE06-D3(BJ)": 1.79, "ωB97M-V": 1.56}], "agreement": {"margin": 0.1, "all methods": {"on_each_member's_sign": {"agree": 2, "disagree": 0}, "on_each_pair's_order": {"agree": 1, "disagree": 0}}, "rev-vdW-DF2 against r²SCAN+rVV10": {"on_each_member's_sign": {"agree": 2, "disagree": 0}, "on_each_pair's_order": {"agree": 1, "disagree": 0}, "mean_difference": 0.06, "mean_absolute_difference_as_percent_of_the_mean_size": 4.8, "mean_absolute_difference_in_changes_between_members_as_percent_of_their_mean_size": 84.2}, "optB88-vdW against r²SCAN+rVV10": {"on_each_member's_sign": {"agree": 2, "disagree": 0}, "on_each_pair's_order": {"agree": 1, "disagree": 0}, "mean_difference": -0.275, "mean_absolute_difference_as_percent_of_the_mean_size": 16.4, "mean_absolute_difference_in_changes_between_members_as_percent_of_their_mean_size": 47.4}, "HSE06-D3(BJ) against r²SCAN+rVV10": {"on_each_member's_sign": {"agree": 2, "disagree": 0}, "on_each_pair's_order": {"agree": 1, "disagree": 0}, "mean_difference": -0.025, "mean_absolute_difference_as_percent_of_the_mean_size": 2.7, "mean_absolute_difference_in_changes_between_members_as_percent_of_their_mean_size": 47.4}, "ωB97M-V against r²SCAN+rVV10": {"on_each_member's_sign": {"agree": 2, "disagree": 0}, "on_each_pair's_order": {"agree": 1, "disagree": 0}, "mean_difference": -0.18, "mean_absolute_difference_as_percent_of_the_mean_size": 10.7, "mean_absolute_difference_in_changes_between_members_as_percent_of_their_mean_size": 31.6}}}]}